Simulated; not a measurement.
{"series": "Thermal ALD on CsCl-type RuSi(110) with SiH3N(CH3)2", "what_changes": "the metal's precursor", "about": "These values are gathered from the members' own records, and the series may have further members that aren't given here. A pair of members is compared in the methods that have both. The methods disagree on it if two put it in opposite orders, each by more than any stated margin, and it's otherwise too close to tell if one is within that margin. Signs are counted likewise. A percentage is null where the mean size is within the margin. Agreement between methods doesn't show that they're right.", "quantities": [{"quantity": "the lowest temperature at which the film grows, limited or not, in K", "methods_and_checks": ["Our own mean-field simulations of thermal ALD on one face of the film, every 25 °C from 50 to 650 °C, with rate constants from plane-wave DFT: rev-vdW-DF2's structures and vibrations, and each functional's single points. Doses are 10 Pa of the precursor for 2 s and 100 Pa of each co-reactant for 10 s. optB88-vdW is close kin to rev-vdW-DF2, and RPBE has no dispersion, which can give a molecule a false barrier to landing. The model has only the film's own surface and buries free carbon only where a quantity says so, so it can miss the decomposition that ends a real window. It assumes that by-products never return, so that an uphill cycle can run, that a dose of Si or B limits itself, and that just one layer of a compound film can react in a cycle, and mixes freely. It also assumes that H and a co-reactant's own species don't crowd the precursor's, though in DFT's layers they do. Many windows rest on that, so a note gives rev-vdW-DF2's value with shared crowding where it differs. Each cycle has its own list of steps, whose choice can change a carbon-bearing precursor's growth hundreds of times, and decide whether there is any. A full layer can jam, since a step's products need their whole size in it, which can give a false lack of growth. Growth can be very sensitive to those sizes: making one residue 7% smaller cut one cycle's a hundredfold, and giving fragments that differ only in H their own sizes, in place of one, moved some onsets by over 200 K, in several functionals alike. Growth counts as the film's where it's near its composition, the precursor doesn't go on depositing with its residues, and no one foreign solid stays favoured, with over one atom a nm² of its foreign elements on the face, through all the doses (in unlimited growth, the precursor's) of the last cycle, or of most of the last ones where they swing. One usually is after some dose, so a real film may be impure. Growth doesn't count as self-limited where a longer dose of the precursor, or of a co-reactant with Al or Zn, was found to raise the deposit steeply, to several layers. All four functionals put every checked deposition from a halide, a carbonyl or RuO4 too far uphill, by about half of its enthalpy's mean size, so a lack of growth, or etching, may be false even where they agree. This model missed our pass mark against published processes (70% of each outcome right, and temperatures within 50 K, better than guessing their median and 75% in order). So did an earlier version, whose cases guided its changes. It ran at its own doses, on flat faces, and is fitted to no case, but wasn't built blind to any. Growth counted, self-limited or not, at any temperature that the paper tried, unless one foreign solid stayed favoured. The figures are rev-vdW-DF2's. Its new cases are too few for a pass. Of 6 processes that grew the metal, it grew it in 3, but all of those are just old cases with one more dose. In 6 that grew an oxide or a nitride, it grew no metal, but nothing else either. For 7 precursors, its temperatures of decomposition were a mean 219 K from the published ones (42% of the absolute temperature; +162 K with its sign), or 120 K (23%; +40 K) if their carbon can become graphite, against 85 K for guessing their median. Many of the published ones are only upper bounds, and one is disputed. On the old cases, which are no test of the changes, it grew the metal in 19 of the 24 that did (RPBE in 4, and rev-vdW-DF2 in 2 if every adsorbate crowds every other), and wrongly in 3 of the 11 that didn't. It was off by 78 K (16%; +58 K) in 18 lowest reported temperatures of growth, against 47 K for guessing, and by 267 K (50%; +255 K) in 8 of decomposition, or 126 K (24%; +37 K) with graphite, against 86 K. Temperatures outside 50 to 650 °C count as those ends, and without graphite 9 of the 15 precursors didn't decompose below 650 °C. Most of the processes that grew the metal burn the ligands of Ru, Rh or Ir, and none confirms the model's growth from a chloride, or of a silicide or an aluminide. The model also missed our pass mark on published processes for Co, Cu, Ni, Pt, W and four nitrides, with no silicide or aluminide among them. They were listed beforehand, but the model was then changed after runs on closely related cycles, and a few weren't calculated. In rev-vdW-DF2 it grew the metal in 13 of 15 that did (7 if every adsorbate crowds every other, and 4 in RPBE), though two of those were only a Cu precursor's own decomposition. The count stayed at 13 until more of nitrogen's steps were added, which made it 14, but that came after these results had been seen, so the gain is no test. It grew the metal in just 2 of 12 more that had been set aside as poorer tests. It grew a conducting nitride in 2 of 10 that did, and only from 450 °C. Of 28 that gave an oxide, another nitride or nothing, it wrongly grew the conductor in 11 (4 with that crowding), and nothing in 14. With O₂ or O₃ as the only co-reactant, all 12 processes of Co, Cu, Ni and W really gave oxides, but it gave the metal in 7. It was off by a mean 122 K (23% of the absolute temperature; +89 K with its sign) in 11 lowest reported temperatures of growth, most of all on the nitrides, against 79 K for guessing their median. In 11 temperatures of decomposition, many only bounds and none on Cu or Ni, it was off by 264 K (51%; +264 K), or 135 K (26%; +84 K) with graphite, against 66 K. Those figures count as 650 °C the 2 that didn't grow below that, and the 7 that didn't decompose (1 with graphite)."], "members": [{"member": "Ru(C6H6)(chd)", "note": "None up to 923 K in rev-vdW-DF2, r²SCAN+rVV10, optB88-vdW and RPBE. Any metal from the precursor by itself grows at this compound face's rates, though it would soon cover the face, so such growth may be false. The precursor's carbon has no sink in the model's main runs, so any that stays shuts the face, and limits the growth by assumption. A lack of deposition by the precursor alone, or a window's upper end, is therefore no sign that it's stable. In the other limit, if its carbon can also become graphite with no barrier, which may be too easy, the precursor alone first goes on depositing at 425 °C in rev-vdW-DF2. Only bare C atoms and chains become graphite, so any other fragments can jam the face, and delay that by over 100 K. Growth counts as self-limited at 600 to 650 °C in r²SCAN+rVV10, though it's unlimited at a lower temperature. Only thresholds tell the two apart, so it may still rise in step with the dose."}, {"member": "Ru(CO)5", "note": "None up to 923 K in rev-vdW-DF2, r²SCAN+rVV10, optB88-vdW and RPBE. The cycles already deposit from 723 K in r²SCAN+rVV10 (solid C), and only the favouring of that solid keeps this from counting. How much of it would form wasn't calculated. Any metal from the precursor by itself grows at this compound face's rates, though it would soon cover the face, so such growth may be false. The precursor's carbon has no sink in the model's main runs, so any that stays shuts the face, and limits the growth by assumption. A lack of deposition by the precursor alone, or a window's upper end, is therefore no sign that it's stable. In the other limit, if its carbon can also become graphite with no barrier, which may be too easy, the precursor alone first goes on depositing at 100 °C in rev-vdW-DF2. Only bare C atoms and chains become graphite, so any other fragments can jam the face, and delay that by over 100 K."}, {"member": "Ru(EtCp)2", "note": "None up to 923 K in rev-vdW-DF2, r²SCAN+rVV10, optB88-vdW and RPBE. Any metal from the precursor by itself grows at this compound face's rates, though it would soon cover the face, so such growth may be false. The precursor's carbon has no sink in the model's main runs, so any that stays shuts the face, and limits the growth by assumption. A lack of deposition by the precursor alone, or a window's upper end, is therefore no sign that it's stable. In the other limit, if its carbon can also become graphite with no barrier, which may be too easy, the precursor alone first goes on depositing at 400 °C in rev-vdW-DF2. Only bare C atoms and chains become graphite, so any other fragments can jam the face, and delay that by over 100 K."}, {"member": "Ru(Me-amd)2(CO)2", "note": "None up to 923 K in rev-vdW-DF2, r²SCAN+rVV10, optB88-vdW and RPBE. Any metal from the precursor by itself grows at this compound face's rates, though it would soon cover the face, so such growth may be false. At 350 to 375 °C in rev-vdW-DF2; 350 to 425 °C in r²SCAN+rVV10; 375 to 400 °C in optB88-vdW the deposit rises in step with the precursor's dose, though the precursor alone deposits almost nothing. That run has only the shared steps, and may crowd the precursor's own O, N or Si differently, so either result may be false. The precursor's carbon has no sink in the model's main runs, so any that stays shuts the face, and limits the growth by assumption. A lack of deposition by the precursor alone, or a window's upper end, is therefore no sign that it's stable. In the other limit, if its carbon can also become graphite with no barrier, which may be too easy, the precursor alone first goes on depositing at 425 °C in rev-vdW-DF2. Only bare C atoms and chains become graphite, so any other fragments can jam the face, and delay that by over 100 K."}, {"member": "Ru(acac)2(CO)2", "note": "None up to 923 K in rev-vdW-DF2, r²SCAN+rVV10, optB88-vdW and RPBE. The precursor's carbon has no sink in the model's main runs, so any that stays shuts the face, and limits the growth by assumption. A lack of deposition by the precursor alone, or a window's upper end, is therefore no sign that it's stable. In the other limit, if its carbon can also become graphite with no barrier, which may be too easy, the precursor alone still stops up to 650 °C in rev-vdW-DF2. Other residues, or fragments that don't reach bare C, can still shut the face, so that is no sign of stability either. Near or below the simulated amounts of O*, DFT's layers rebuild the face or react, so their saturation is unsure, and a real face may go on reacting."}, {"member": "Ru(acac)3", "note": "None up to 923 K in rev-vdW-DF2, r²SCAN+rVV10, optB88-vdW and RPBE. The precursor's carbon has no sink in the model's main runs, so any that stays shuts the face, and limits the growth by assumption. A lack of deposition by the precursor alone, or a window's upper end, is therefore no sign that it's stable. In the other limit, if its carbon can also become graphite with no barrier, which may be too easy, the precursor alone still stops up to 650 °C in rev-vdW-DF2. Other residues, or fragments that don't reach bare C, can still shut the face, so that is no sign of stability either. Near or below the simulated amounts of O*, DFT's layers rebuild the face or react, so their saturation is unsure, and a real face may go on reacting."}, {"member": "Ru(chd)(CO)3", "note": "None up to 923 K in rev-vdW-DF2, r²SCAN+rVV10, optB88-vdW and RPBE. Any metal from the precursor by itself grows at this compound face's rates, though it would soon cover the face, so such growth may be false. The precursor's carbon has no sink in the model's main runs, so any that stays shuts the face, and limits the growth by assumption. A lack of deposition by the precursor alone, or a window's upper end, is therefore no sign that it's stable. In the other limit, if its carbon can also become graphite with no barrier, which may be too easy, the precursor alone first goes on depositing at 400 °C in rev-vdW-DF2. Only bare C atoms and chains become graphite, so any other fragments can jam the face, and delay that by over 100 K."}, {"member": "Ru(dmbd)(CO)3", "note": "None up to 923 K in rev-vdW-DF2, r²SCAN+rVV10, optB88-vdW and RPBE. Any metal from the precursor by itself grows at this compound face's rates, though it would soon cover the face, so such growth may be false. The precursor's carbon has no sink in the model's main runs, so any that stays shuts the face, and limits the growth by assumption. A lack of deposition by the precursor alone, or a window's upper end, is therefore no sign that it's stable. In the other limit, if its carbon can also become graphite with no barrier, which may be too easy, the precursor alone first goes on depositing at 375 °C in rev-vdW-DF2. Only bare C atoms and chains become graphite, so any other fragments can jam the face, and delay that by over 100 K."}, {"member": "Ru(tmm)(CO)3", "note": "None up to 923 K in rev-vdW-DF2, r²SCAN+rVV10, optB88-vdW and RPBE. The precursor's carbon has no sink in the model's main runs, so any that stays shuts the face, and limits the growth by assumption. A lack of deposition by the precursor alone, or a window's upper end, is therefore no sign that it's stable. Only bare C atoms and chains become graphite, so any other fragments can jam the face, and delay that by over 100 K."}, {"member": "Ru3(CO)12", "note": "None up to 923 K in rev-vdW-DF2, r²SCAN+rVV10, optB88-vdW and RPBE. How much of it would form wasn't calculated. Any metal from the precursor by itself grows at this compound face's rates, though it would soon cover the face, so such growth may be false. The precursor's carbon has no sink in the model's main runs, so any that stays shuts the face, and limits the growth by assumption. A lack of deposition by the precursor alone, or a window's upper end, is therefore no sign that it's stable. In the other limit, if its carbon can also become graphite with no barrier, which may be too easy, the precursor alone first goes on depositing at 100 °C in rev-vdW-DF2. Only bare C atoms and chains become graphite, so any other fragments can jam the face, and delay that by over 100 K."}, {"member": "RuCl4", "note": "None up to 923 K in rev-vdW-DF2, r²SCAN+rVV10 and optB88-vdW. At 200 °C in RPBE the deposit's ratio of Si to Ru is over an eighth off 1, so some or all of it is another silicide or the metal, though it counts as RuSi. Any metal from the precursor by itself grows at this compound face's rates, though it would soon cover the face, so such growth may be false. RuCl3 (which is assumed to be as volatile as RuI3) leaves as fast as its vapour pressure in the model allows at 400 to 600 °C in rev-vdW-DF2; 375 to 600 °C in r²SCAN+rVV10; 425 to 650 °C in optB88-vdW. That rate is an upper bound, and the pressure can be several powers of ten off, so any etching, onset or end of growth there is unsure. Each functional takes free RuCl4 at its own lowest spin, with 0 unpaired electrons in rev-vdW-DF2, but 4 in r²SCAN+rVV10. On the face they all began from rev-vdW-DF2's spin, so one that favours another may bind it too weakly, by up to several tenths of an eV. In rev-vdW-DF2 at 250 to 400 °C a dose converts or removes nearly all of the main solid in the one layer within reach, so with a deeper reach it might go on.", "RPBE": 473.0}, {"member": "RuCp2", "note": "None up to 923 K in rev-vdW-DF2, r²SCAN+rVV10, optB88-vdW and RPBE. Any metal from the precursor by itself grows at this compound face's rates, though it would soon cover the face, so such growth may be false. The precursor's carbon has no sink in the model's main runs, so any that stays shuts the face, and limits the growth by assumption. A lack of deposition by the precursor alone, or a window's upper end, is therefore no sign that it's stable. In the other limit, if its carbon can also become graphite with no barrier, which may be too easy, the precursor alone first goes on depositing at 350 °C in rev-vdW-DF2. Only bare C atoms and chains become graphite, so any other fragments can jam the face, and delay that by over 100 K."}, {"member": "RuF5", "note": "None up to 923 K in rev-vdW-DF2, r²SCAN+rVV10 and optB88-vdW. The cycles already deposit from 398 K in rev-vdW-DF2 (solid C), and only the favouring of that solid keeps this from counting. How much of it would form wasn't calculated. At 225 °C in RPBE the deposit's ratio of Si to Ru is over an eighth off 1, so some or all of it is another silicide or the metal, though it counts as RuSi. RuF4 (which is assumed to be as volatile as RhF4) leaves as fast as its vapour pressure in the model allows at 100 °C in rev-vdW-DF2; 175 to 200 °C in r²SCAN+rVV10; 150 to 225 °C in optB88-vdW. That rate is an upper bound, and the pressure can be several powers of ten off, so any etching, onset or end of growth there is unsure. In rev-vdW-DF2 at 150 to 400 °C a dose converts or removes nearly all of the main solid in the one layer within reach, so with a deeper reach it might go on. Near or below the simulated amounts of F*, DFT's layers rebuild the face or react, so their saturation is unsure, and a real face may go on reacting."}, {"member": "RuH2(PF3)4", "note": "None up to 923 K in rev-vdW-DF2, r²SCAN+rVV10, optB88-vdW and RPBE. Any metal from the precursor by itself grows at this compound face's rates, though it would soon cover the face, so such growth may be false. Growth counts as self-limited at 300 to 575 °C in rev-vdW-DF2; 275 to 475 °C in optB88-vdW, though it's unlimited at a lower temperature. Only thresholds tell the two apart, so it may still rise in step with the dose."}, {"member": "[RuCl2(CO)3]2", "note": "None up to 923 K in rev-vdW-DF2, r²SCAN+rVV10, optB88-vdW and RPBE. The cycles already deposit from 523 K in RPBE (solid C), and only the favouring of that solid keeps this from counting. How much of it would form wasn't calculated. Any metal from the precursor by itself grows at this compound face's rates, though it would soon cover the face, so such growth may be false. The precursor's carbon has no sink in the model's main runs, so any that stays shuts the face, and limits the growth by assumption. A lack of deposition by the precursor alone, or a window's upper end, is therefore no sign that it's stable. In the other limit, if its carbon can also become graphite with no barrier, which may be too easy, the precursor alone first goes on depositing at 300 °C in rev-vdW-DF2. Only bare C atoms and chains become graphite, so any other fragments can jam the face, and delay that by over 100 K. RuCl3 (which is assumed to be as volatile as RuI3) leaves as fast as its vapour pressure in the model allows at 400 to 525 °C in rev-vdW-DF2; 350 to 550 °C in r²SCAN+rVV10; 425 to 550 °C in optB88-vdW. That rate is an upper bound, and the pressure can be several powers of ten off, so any etching, onset or end of growth there is unsure. In rev-vdW-DF2 at 225 to 400 °C a dose converts or removes nearly all of the main solid in the one layer within reach, so with a deeper reach it might go on."}]}, {"quantity": "the lowest temperature at which the precursor by itself goes on depositing its metal, or a carbide, nitride, oxide or phosphide of it, in K", "methods_and_checks": ["Our own mean-field simulations of thermal ALD on one face of the film, every 25 °C from 50 to 650 °C, with rate constants from plane-wave DFT: rev-vdW-DF2's structures and vibrations, and each functional's single points. Doses are 10 Pa of the precursor for 2 s and 100 Pa of each co-reactant for 10 s. optB88-vdW is close kin to rev-vdW-DF2, and RPBE has no dispersion, which can give a molecule a false barrier to landing. The model has only the film's own surface and buries free carbon only where a quantity says so, so it can miss the decomposition that ends a real window. It assumes that by-products never return, so that an uphill cycle can run, that a dose of Si or B limits itself, and that just one layer of a compound film can react in a cycle, and mixes freely. It also assumes that H and a co-reactant's own species don't crowd the precursor's, though in DFT's layers they do. Many windows rest on that, so a note gives rev-vdW-DF2's value with shared crowding where it differs. Each cycle has its own list of steps, whose choice can change a carbon-bearing precursor's growth hundreds of times, and decide whether there is any. A full layer can jam, since a step's products need their whole size in it, which can give a false lack of growth. Growth can be very sensitive to those sizes: making one residue 7% smaller cut one cycle's a hundredfold, and giving fragments that differ only in H their own sizes, in place of one, moved some onsets by over 200 K, in several functionals alike. Growth counts as the film's where it's near its composition, the precursor doesn't go on depositing with its residues, and no one foreign solid stays favoured, with over one atom a nm² of its foreign elements on the face, through all the doses (in unlimited growth, the precursor's) of the last cycle, or of most of the last ones where they swing. One usually is after some dose, so a real film may be impure. Growth doesn't count as self-limited where a longer dose of the precursor, or of a co-reactant with Al or Zn, was found to raise the deposit steeply, to several layers. All four functionals put every checked deposition from a halide, a carbonyl or RuO4 too far uphill, by about half of its enthalpy's mean size, so a lack of growth, or etching, may be false even where they agree. This model missed our pass mark against published processes (70% of each outcome right, and temperatures within 50 K, better than guessing their median and 75% in order). So did an earlier version, whose cases guided its changes. It ran at its own doses, on flat faces, and is fitted to no case, but wasn't built blind to any. Growth counted, self-limited or not, at any temperature that the paper tried, unless one foreign solid stayed favoured. The figures are rev-vdW-DF2's. Its new cases are too few for a pass. Of 6 processes that grew the metal, it grew it in 3, but all of those are just old cases with one more dose. In 6 that grew an oxide or a nitride, it grew no metal, but nothing else either. For 7 precursors, its temperatures of decomposition were a mean 219 K from the published ones (42% of the absolute temperature; +162 K with its sign), or 120 K (23%; +40 K) if their carbon can become graphite, against 85 K for guessing their median. Many of the published ones are only upper bounds, and one is disputed. On the old cases, which are no test of the changes, it grew the metal in 19 of the 24 that did (RPBE in 4, and rev-vdW-DF2 in 2 if every adsorbate crowds every other), and wrongly in 3 of the 11 that didn't. It was off by 78 K (16%; +58 K) in 18 lowest reported temperatures of growth, against 47 K for guessing, and by 267 K (50%; +255 K) in 8 of decomposition, or 126 K (24%; +37 K) with graphite, against 86 K. Temperatures outside 50 to 650 °C count as those ends, and without graphite 9 of the 15 precursors didn't decompose below 650 °C. Most of the processes that grew the metal burn the ligands of Ru, Rh or Ir, and none confirms the model's growth from a chloride, or of a silicide or an aluminide. The model also missed our pass mark on published processes for Co, Cu, Ni, Pt, W and four nitrides, with no silicide or aluminide among them. They were listed beforehand, but the model was then changed after runs on closely related cycles, and a few weren't calculated. In rev-vdW-DF2 it grew the metal in 13 of 15 that did (7 if every adsorbate crowds every other, and 4 in RPBE), though two of those were only a Cu precursor's own decomposition. The count stayed at 13 until more of nitrogen's steps were added, which made it 14, but that came after these results had been seen, so the gain is no test. It grew the metal in just 2 of 12 more that had been set aside as poorer tests. It grew a conducting nitride in 2 of 10 that did, and only from 450 °C. Of 28 that gave an oxide, another nitride or nothing, it wrongly grew the conductor in 11 (4 with that crowding), and nothing in 14. With O₂ or O₃ as the only co-reactant, all 12 processes of Co, Cu, Ni and W really gave oxides, but it gave the metal in 7. It was off by a mean 122 K (23% of the absolute temperature; +89 K with its sign) in 11 lowest reported temperatures of growth, most of all on the nitrides, against 79 K for guessing their median. In 11 temperatures of decomposition, many only bounds and none on Cu or Ni, it was off by 264 K (51%; +264 K), or 135 K (26%; +84 K) with graphite, against 66 K. Those figures count as 650 °C the 2 that didn't grow below that, and the 7 that didn't decompose (1 with graphite)."], "members": [{"member": "Ru(C6H6)(chd)", "note": "No temperature can be given in rev-vdW-DF2, optB88-vdW and RPBE. Any metal from the precursor by itself grows at this compound face's rates, though it would soon cover the face, so such growth may be false. The precursor's carbon has no sink in the model's main runs, so any that stays shuts the face, and limits the growth by assumption. A lack of deposition by the precursor alone, or a window's upper end, is therefore no sign that it's stable. In the other limit, if its carbon can also become graphite with no barrier, which may be too easy, the precursor alone first goes on depositing at 425 °C in rev-vdW-DF2. Only bare C atoms and chains become graphite, so any other fragments can jam the face, and delay that by over 100 K."}, {"member": "Ru(CO)5", "note": "Any metal from the precursor by itself grows at this compound face's rates, though it would soon cover the face, so such growth may be false. The precursor's carbon has no sink in the model's main runs, so any that stays shuts the face, and limits the growth by assumption. A lack of deposition by the precursor alone, or a window's upper end, is therefore no sign that it's stable. In the other limit, if its carbon can also become graphite with no barrier, which may be too easy, the precursor alone first goes on depositing at 100 °C in rev-vdW-DF2. Only bare C atoms and chains become graphite, so any other fragments can jam the face, and delay that by over 100 K.", "rev-vdW-DF2": 373.0, "r²SCAN+rVV10": 398.0, "optB88-vdW": 373.0, "RPBE": 348.0}, {"member": "Ru(EtCp)2", "note": "No temperature can be given in rev-vdW-DF2, r²SCAN+rVV10 and RPBE. Any metal from the precursor by itself grows at this compound face's rates, though it would soon cover the face, so such growth may be false. The precursor's carbon has no sink in the model's main runs, so any that stays shuts the face, and limits the growth by assumption. A lack of deposition by the precursor alone, or a window's upper end, is therefore no sign that it's stable. In the other limit, if its carbon can also become graphite with no barrier, which may be too easy, the precursor alone first goes on depositing at 400 °C in rev-vdW-DF2. Only bare C atoms and chains become graphite, so any other fragments can jam the face, and delay that by over 100 K.", "optB88-vdW": 898.0}, {"member": "Ru(Me-amd)2(CO)2", "note": "No temperature can be given in RPBE. Any metal from the precursor by itself grows at this compound face's rates, though it would soon cover the face, so such growth may be false. At 350 to 375 °C in rev-vdW-DF2; 350 to 425 °C in r²SCAN+rVV10; 375 to 400 °C in optB88-vdW the deposit rises in step with the precursor's dose, though the precursor alone deposits almost nothing. That run has only the shared steps, and may crowd the precursor's own O, N or Si differently, so either result may be false. The precursor's carbon has no sink in the model's main runs, so any that stays shuts the face, and limits the growth by assumption. A lack of deposition by the precursor alone, or a window's upper end, is therefore no sign that it's stable. In the other limit, if its carbon can also become graphite with no barrier, which may be too easy, the precursor alone first goes on depositing at 425 °C in rev-vdW-DF2. Only bare C atoms and chains become graphite, so any other fragments can jam the face, and delay that by over 100 K.", "rev-vdW-DF2": 673.0, "r²SCAN+rVV10": 723.0}, {"member": "Ru(acac)2(CO)2", "note": "No temperature can be given in rev-vdW-DF2, r²SCAN+rVV10, optB88-vdW and RPBE. The precursor's carbon has no sink in the model's main runs, so any that stays shuts the face, and limits the growth by assumption. A lack of deposition by the precursor alone, or a window's upper end, is therefore no sign that it's stable. In the other limit, if its carbon can also become graphite with no barrier, which may be too easy, the precursor alone still stops up to 650 °C in rev-vdW-DF2. Other residues, or fragments that don't reach bare C, can still shut the face, so that is no sign of stability either. Near or below the simulated amounts of O*, DFT's layers rebuild the face or react, so their saturation is unsure, and a real face may go on reacting."}, {"member": "Ru(acac)3", "note": "No temperature can be given in rev-vdW-DF2, r²SCAN+rVV10, optB88-vdW and RPBE. The precursor's carbon has no sink in the model's main runs, so any that stays shuts the face, and limits the growth by assumption. A lack of deposition by the precursor alone, or a window's upper end, is therefore no sign that it's stable. In the other limit, if its carbon can also become graphite with no barrier, which may be too easy, the precursor alone still stops up to 650 °C in rev-vdW-DF2. Other residues, or fragments that don't reach bare C, can still shut the face, so that is no sign of stability either. Near or below the simulated amounts of O*, DFT's layers rebuild the face or react, so their saturation is unsure, and a real face may go on reacting."}, {"member": "Ru(chd)(CO)3", "note": "No temperature can be given in RPBE. Any metal from the precursor by itself grows at this compound face's rates, though it would soon cover the face, so such growth may be false. The precursor's carbon has no sink in the model's main runs, so any that stays shuts the face, and limits the growth by assumption. A lack of deposition by the precursor alone, or a window's upper end, is therefore no sign that it's stable. In the other limit, if its carbon can also become graphite with no barrier, which may be too easy, the precursor alone first goes on depositing at 400 °C in rev-vdW-DF2. Only bare C atoms and chains become graphite, so any other fragments can jam the face, and delay that by over 100 K.", "rev-vdW-DF2": 673.0, "optB88-vdW": 623.0}, {"member": "Ru(dmbd)(CO)3", "note": "No temperature can be given in optB88-vdW and RPBE. With shared crowding, 648 K. Any metal from the precursor by itself grows at this compound face's rates, though it would soon cover the face, so such growth may be false. The precursor's carbon has no sink in the model's main runs, so any that stays shuts the face, and limits the growth by assumption. A lack of deposition by the precursor alone, or a window's upper end, is therefore no sign that it's stable. In the other limit, if its carbon can also become graphite with no barrier, which may be too easy, the precursor alone first goes on depositing at 375 °C in rev-vdW-DF2. Only bare C atoms and chains become graphite, so any other fragments can jam the face, and delay that by over 100 K.", "rev-vdW-DF2": 723.0}, {"member": "Ru(tmm)(CO)3", "note": "No temperature can be given in rev-vdW-DF2, r²SCAN+rVV10, optB88-vdW and RPBE. The precursor's carbon has no sink in the model's main runs, so any that stays shuts the face, and limits the growth by assumption. A lack of deposition by the precursor alone, or a window's upper end, is therefore no sign that it's stable. Only bare C atoms and chains become graphite, so any other fragments can jam the face, and delay that by over 100 K."}, {"member": "Ru3(CO)12", "note": "Any metal from the precursor by itself grows at this compound face's rates, though it would soon cover the face, so such growth may be false. The precursor's carbon has no sink in the model's main runs, so any that stays shuts the face, and limits the growth by assumption. A lack of deposition by the precursor alone, or a window's upper end, is therefore no sign that it's stable. In the other limit, if its carbon can also become graphite with no barrier, which may be too easy, the precursor alone first goes on depositing at 100 °C in rev-vdW-DF2. Only bare C atoms and chains become graphite, so any other fragments can jam the face, and delay that by over 100 K.", "rev-vdW-DF2": 373.0, "r²SCAN+rVV10": 398.0, "optB88-vdW": 373.0, "RPBE": 348.0}, {"member": "RuCl4", "note": "Any metal from the precursor by itself grows at this compound face's rates, though it would soon cover the face, so such growth may be false. RuCl3 (which is assumed to be as volatile as RuI3) leaves as fast as its vapour pressure in the model allows at 400 to 600 °C in rev-vdW-DF2; 375 to 600 °C in r²SCAN+rVV10; 425 to 625 °C in optB88-vdW. That rate is an upper bound, and the pressure can be several powers of ten off, so any etching, onset or end of growth there is unsure. Each functional takes free RuCl4 at its own lowest spin, with 0 unpaired electrons in rev-vdW-DF2, but 4 in r²SCAN+rVV10. On the face they all began from rev-vdW-DF2's spin, so one that favours another may bind it too weakly, by up to several tenths of an eV.", "rev-vdW-DF2": 548.0, "r²SCAN+rVV10": 573.0, "optB88-vdW": 548.0, "RPBE": 673.0}, {"member": "RuCp2", "note": "No temperature can be given in rev-vdW-DF2, optB88-vdW and RPBE. With shared crowding, 723 K. Any metal from the precursor by itself grows at this compound face's rates, though it would soon cover the face, so such growth may be false. The precursor's carbon has no sink in the model's main runs, so any that stays shuts the face, and limits the growth by assumption. A lack of deposition by the precursor alone, or a window's upper end, is therefore no sign that it's stable. In the other limit, if its carbon can also become graphite with no barrier, which may be too easy, the precursor alone first goes on depositing at 350 °C in rev-vdW-DF2. Only bare C atoms and chains become graphite, so any other fragments can jam the face, and delay that by over 100 K.", "r²SCAN+rVV10": 748.0}, {"member": "RuF5", "note": "None up to 923 K in rev-vdW-DF2, r²SCAN+rVV10, optB88-vdW and RPBE. Near or below the simulated amounts of F*, DFT's layers rebuild the face or react, so their saturation is unsure, and a real face may go on reacting."}, {"member": "RuH2(PF3)4", "note": "None up to 923 K in RPBE. Any metal from the precursor by itself grows at this compound face's rates, though it would soon cover the face, so such growth may be false."}, {"member": "[RuCl2(CO)3]2", "note": "Any metal from the precursor by itself grows at this compound face's rates, though it would soon cover the face, so such growth may be false. The precursor's carbon has no sink in the model's main runs, so any that stays shuts the face, and limits the growth by assumption. A lack of deposition by the precursor alone, or a window's upper end, is therefore no sign that it's stable. In the other limit, if its carbon can also become graphite with no barrier, which may be too easy, the precursor alone first goes on depositing at 300 °C in rev-vdW-DF2. Only bare C atoms and chains become graphite, so any other fragments can jam the face, and delay that by over 100 K. RuCl3 (which is assumed to be as volatile as RuI3) leaves as fast as its vapour pressure in the model allows at 400 to 525 °C in rev-vdW-DF2; 350 to 550 °C in r²SCAN+rVV10; 425 to 550 °C in optB88-vdW. That rate is an upper bound, and the pressure can be several powers of ten off, so any etching, onset or end of growth there is unsure.", "rev-vdW-DF2": 573.0, "r²SCAN+rVV10": 573.0, "optB88-vdW": 573.0, "RPBE": 523.0}]}, {"quantity": "the lowest temperature at which one dose of the precursor by itself leaves a C atom a nm² in broken ligands, in K", "methods_and_checks": ["Our own mean-field simulations of thermal ALD on one face of the film, every 25 °C from 50 to 650 °C, with rate constants from plane-wave DFT: rev-vdW-DF2's structures and vibrations, and each functional's single points. Doses are 10 Pa of the precursor for 2 s and 100 Pa of each co-reactant for 10 s. optB88-vdW is close kin to rev-vdW-DF2, and RPBE has no dispersion, which can give a molecule a false barrier to landing. The model has only the film's own surface and buries free carbon only where a quantity says so, so it can miss the decomposition that ends a real window. It assumes that by-products never return, so that an uphill cycle can run, that a dose of Si or B limits itself, and that just one layer of a compound film can react in a cycle, and mixes freely. It also assumes that H and a co-reactant's own species don't crowd the precursor's, though in DFT's layers they do. Many windows rest on that, so a note gives rev-vdW-DF2's value with shared crowding where it differs. Each cycle has its own list of steps, whose choice can change a carbon-bearing precursor's growth hundreds of times, and decide whether there is any. A full layer can jam, since a step's products need their whole size in it, which can give a false lack of growth. Growth can be very sensitive to those sizes: making one residue 7% smaller cut one cycle's a hundredfold, and giving fragments that differ only in H their own sizes, in place of one, moved some onsets by over 200 K, in several functionals alike. Growth counts as the film's where it's near its composition, the precursor doesn't go on depositing with its residues, and no one foreign solid stays favoured, with over one atom a nm² of its foreign elements on the face, through all the doses (in unlimited growth, the precursor's) of the last cycle, or of most of the last ones where they swing. One usually is after some dose, so a real film may be impure. Growth doesn't count as self-limited where a longer dose of the precursor, or of a co-reactant with Al or Zn, was found to raise the deposit steeply, to several layers. All four functionals put every checked deposition from a halide, a carbonyl or RuO4 too far uphill, by about half of its enthalpy's mean size, so a lack of growth, or etching, may be false even where they agree. This model missed our pass mark against published processes (70% of each outcome right, and temperatures within 50 K, better than guessing their median and 75% in order). So did an earlier version, whose cases guided its changes. It ran at its own doses, on flat faces, and is fitted to no case, but wasn't built blind to any. Growth counted, self-limited or not, at any temperature that the paper tried, unless one foreign solid stayed favoured. The figures are rev-vdW-DF2's. Its new cases are too few for a pass. Of 6 processes that grew the metal, it grew it in 3, but all of those are just old cases with one more dose. In 6 that grew an oxide or a nitride, it grew no metal, but nothing else either. For 7 precursors, its temperatures of decomposition were a mean 219 K from the published ones (42% of the absolute temperature; +162 K with its sign), or 120 K (23%; +40 K) if their carbon can become graphite, against 85 K for guessing their median. Many of the published ones are only upper bounds, and one is disputed. On the old cases, which are no test of the changes, it grew the metal in 19 of the 24 that did (RPBE in 4, and rev-vdW-DF2 in 2 if every adsorbate crowds every other), and wrongly in 3 of the 11 that didn't. It was off by 78 K (16%; +58 K) in 18 lowest reported temperatures of growth, against 47 K for guessing, and by 267 K (50%; +255 K) in 8 of decomposition, or 126 K (24%; +37 K) with graphite, against 86 K. Temperatures outside 50 to 650 °C count as those ends, and without graphite 9 of the 15 precursors didn't decompose below 650 °C. Most of the processes that grew the metal burn the ligands of Ru, Rh or Ir, and none confirms the model's growth from a chloride, or of a silicide or an aluminide. The model also missed our pass mark on published processes for Co, Cu, Ni, Pt, W and four nitrides, with no silicide or aluminide among them. They were listed beforehand, but the model was then changed after runs on closely related cycles, and a few weren't calculated. In rev-vdW-DF2 it grew the metal in 13 of 15 that did (7 if every adsorbate crowds every other, and 4 in RPBE), though two of those were only a Cu precursor's own decomposition. The count stayed at 13 until more of nitrogen's steps were added, which made it 14, but that came after these results had been seen, so the gain is no test. It grew the metal in just 2 of 12 more that had been set aside as poorer tests. It grew a conducting nitride in 2 of 10 that did, and only from 450 °C. Of 28 that gave an oxide, another nitride or nothing, it wrongly grew the conductor in 11 (4 with that crowding), and nothing in 14. With O₂ or O₃ as the only co-reactant, all 12 processes of Co, Cu, Ni and W really gave oxides, but it gave the metal in 7. It was off by a mean 122 K (23% of the absolute temperature; +89 K with its sign) in 11 lowest reported temperatures of growth, most of all on the nitrides, against 79 K for guessing their median. In 11 temperatures of decomposition, many only bounds and none on Cu or Ni, it was off by 264 K (51%; +264 K), or 135 K (26%; +84 K) with graphite, against 66 K. Those figures count as 650 °C the 2 that didn't grow below that, and the 7 that didn't decompose (1 with graphite)."], "members": [{"member": "Ru(C6H6)(chd)", "note": "None up to 923 K in RPBE. Perhaps lower in rev-vdW-DF2, r²SCAN+rVV10 and optB88-vdW. Any metal from the precursor by itself grows at this compound face's rates, though it would soon cover the face, so such growth may be false. The precursor's carbon has no sink in the model's main runs, so any that stays shuts the face, and limits the growth by assumption. A lack of deposition by the precursor alone, or a window's upper end, is therefore no sign that it's stable. In the other limit, if its carbon can also become graphite with no barrier, which may be too easy, the precursor alone first goes on depositing at 425 °C in rev-vdW-DF2. Only bare C atoms and chains become graphite, so any other fragments can jam the face, and delay that by over 100 K.", "rev-vdW-DF2": 323.0, "r²SCAN+rVV10": 323.0, "optB88-vdW": 323.0}, {"member": "Ru(CO)5", "note": "None up to 923 K in rev-vdW-DF2, r²SCAN+rVV10, optB88-vdW and RPBE. Any metal from the precursor by itself grows at this compound face's rates, though it would soon cover the face, so such growth may be false. The precursor's carbon has no sink in the model's main runs, so any that stays shuts the face, and limits the growth by assumption. A lack of deposition by the precursor alone, or a window's upper end, is therefore no sign that it's stable. In the other limit, if its carbon can also become graphite with no barrier, which may be too easy, the precursor alone first goes on depositing at 100 °C in rev-vdW-DF2. Only bare C atoms and chains become graphite, so any other fragments can jam the face, and delay that by over 100 K."}, {"member": "Ru(EtCp)2", "note": "None up to 923 K in RPBE. Perhaps lower in rev-vdW-DF2, r²SCAN+rVV10 and optB88-vdW. Any metal from the precursor by itself grows at this compound face's rates, though it would soon cover the face, so such growth may be false. The precursor's carbon has no sink in the model's main runs, so any that stays shuts the face, and limits the growth by assumption. A lack of deposition by the precursor alone, or a window's upper end, is therefore no sign that it's stable. In the other limit, if its carbon can also become graphite with no barrier, which may be too easy, the precursor alone first goes on depositing at 400 °C in rev-vdW-DF2. Only bare C atoms and chains become graphite, so any other fragments can jam the face, and delay that by over 100 K.", "rev-vdW-DF2": 323.0, "r²SCAN+rVV10": 323.0, "optB88-vdW": 323.0}, {"member": "Ru(Me-amd)2(CO)2", "note": "None up to 923 K in RPBE. Perhaps lower in rev-vdW-DF2. With shared crowding, 373 K. Any metal from the precursor by itself grows at this compound face's rates, though it would soon cover the face, so such growth may be false. At 350 to 375 °C in rev-vdW-DF2; 350 to 425 °C in r²SCAN+rVV10; 375 to 400 °C in optB88-vdW the deposit rises in step with the precursor's dose, though the precursor alone deposits almost nothing. That run has only the shared steps, and may crowd the precursor's own O, N or Si differently, so either result may be false. The precursor's carbon has no sink in the model's main runs, so any that stays shuts the face, and limits the growth by assumption. A lack of deposition by the precursor alone, or a window's upper end, is therefore no sign that it's stable. In the other limit, if its carbon can also become graphite with no barrier, which may be too easy, the precursor alone first goes on depositing at 425 °C in rev-vdW-DF2. Only bare C atoms and chains become graphite, so any other fragments can jam the face, and delay that by over 100 K.", "rev-vdW-DF2": 323.0, "r²SCAN+rVV10": 348.0, "optB88-vdW": 348.0}, {"member": "Ru(acac)2(CO)2", "note": "None up to 923 K in RPBE. Perhaps lower in rev-vdW-DF2, r²SCAN+rVV10 and optB88-vdW. The precursor's carbon has no sink in the model's main runs, so any that stays shuts the face, and limits the growth by assumption. A lack of deposition by the precursor alone, or a window's upper end, is therefore no sign that it's stable. In the other limit, if its carbon can also become graphite with no barrier, which may be too easy, the precursor alone still stops up to 650 °C in rev-vdW-DF2. Other residues, or fragments that don't reach bare C, can still shut the face, so that is no sign of stability either. Near or below the simulated amounts of O*, DFT's layers rebuild the face or react, so their saturation is unsure, and a real face may go on reacting.", "rev-vdW-DF2": 323.0, "r²SCAN+rVV10": 323.0, "optB88-vdW": 323.0}, {"member": "Ru(acac)3", "note": "None up to 923 K in RPBE. Perhaps lower in rev-vdW-DF2, r²SCAN+rVV10 and optB88-vdW. The precursor's carbon has no sink in the model's main runs, so any that stays shuts the face, and limits the growth by assumption. A lack of deposition by the precursor alone, or a window's upper end, is therefore no sign that it's stable. In the other limit, if its carbon can also become graphite with no barrier, which may be too easy, the precursor alone still stops up to 650 °C in rev-vdW-DF2. Other residues, or fragments that don't reach bare C, can still shut the face, so that is no sign of stability either. Near or below the simulated amounts of O*, DFT's layers rebuild the face or react, so their saturation is unsure, and a real face may go on reacting.", "rev-vdW-DF2": 323.0, "r²SCAN+rVV10": 323.0, "optB88-vdW": 323.0}, {"member": "Ru(chd)(CO)3", "note": "None up to 923 K in RPBE. With shared crowding, 373 K. Any metal from the precursor by itself grows at this compound face's rates, though it would soon cover the face, so such growth may be false. The precursor's carbon has no sink in the model's main runs, so any that stays shuts the face, and limits the growth by assumption. A lack of deposition by the precursor alone, or a window's upper end, is therefore no sign that it's stable. In the other limit, if its carbon can also become graphite with no barrier, which may be too easy, the precursor alone first goes on depositing at 400 °C in rev-vdW-DF2. Only bare C atoms and chains become graphite, so any other fragments can jam the face, and delay that by over 100 K.", "rev-vdW-DF2": 348.0, "r²SCAN+rVV10": 373.0, "optB88-vdW": 348.0}, {"member": "Ru(dmbd)(CO)3", "note": "None up to 923 K in RPBE. Any metal from the precursor by itself grows at this compound face's rates, though it would soon cover the face, so such growth may be false. The precursor's carbon has no sink in the model's main runs, so any that stays shuts the face, and limits the growth by assumption. A lack of deposition by the precursor alone, or a window's upper end, is therefore no sign that it's stable. In the other limit, if its carbon can also become graphite with no barrier, which may be too easy, the precursor alone first goes on depositing at 375 °C in rev-vdW-DF2. Only bare C atoms and chains become graphite, so any other fragments can jam the face, and delay that by over 100 K."}, {"member": "Ru(tmm)(CO)3", "note": "None up to 923 K in RPBE. The precursor's carbon has no sink in the model's main runs, so any that stays shuts the face, and limits the growth by assumption. A lack of deposition by the precursor alone, or a window's upper end, is therefore no sign that it's stable. Only bare C atoms and chains become graphite, so any other fragments can jam the face, and delay that by over 100 K."}, {"member": "Ru3(CO)12", "note": "None up to 923 K in rev-vdW-DF2, r²SCAN+rVV10, optB88-vdW and RPBE. Any metal from the precursor by itself grows at this compound face's rates, though it would soon cover the face, so such growth may be false. The precursor's carbon has no sink in the model's main runs, so any that stays shuts the face, and limits the growth by assumption. A lack of deposition by the precursor alone, or a window's upper end, is therefore no sign that it's stable. In the other limit, if its carbon can also become graphite with no barrier, which may be too easy, the precursor alone first goes on depositing at 100 °C in rev-vdW-DF2. Only bare C atoms and chains become graphite, so any other fragments can jam the face, and delay that by over 100 K."}, {"member": "RuCp2", "note": "None up to 923 K in RPBE. Perhaps lower in rev-vdW-DF2, r²SCAN+rVV10 and optB88-vdW. Any metal from the precursor by itself grows at this compound face's rates, though it would soon cover the face, so such growth may be false. The precursor's carbon has no sink in the model's main runs, so any that stays shuts the face, and limits the growth by assumption. A lack of deposition by the precursor alone, or a window's upper end, is therefore no sign that it's stable. In the other limit, if its carbon can also become graphite with no barrier, which may be too easy, the precursor alone first goes on depositing at 350 °C in rev-vdW-DF2. Only bare C atoms and chains become graphite, so any other fragments can jam the face, and delay that by over 100 K.", "rev-vdW-DF2": 323.0, "r²SCAN+rVV10": 323.0, "optB88-vdW": 323.0}, {"member": "[RuCl2(CO)3]2", "note": "None up to 923 K in rev-vdW-DF2, r²SCAN+rVV10, optB88-vdW and RPBE. Any metal from the precursor by itself grows at this compound face's rates, though it would soon cover the face, so such growth may be false. The precursor's carbon has no sink in the model's main runs, so any that stays shuts the face, and limits the growth by assumption. A lack of deposition by the precursor alone, or a window's upper end, is therefore no sign that it's stable. In the other limit, if its carbon can also become graphite with no barrier, which may be too easy, the precursor alone first goes on depositing at 300 °C in rev-vdW-DF2. Only bare C atoms and chains become graphite, so any other fragments can jam the face, and delay that by over 100 K. RuCl3 (which is assumed to be as volatile as RuI3) leaves as fast as its vapour pressure in the model allows at 400 to 525 °C in rev-vdW-DF2; 350 to 550 °C in r²SCAN+rVV10; 425 to 550 °C in optB88-vdW. That rate is an upper bound, and the pressure can be several powers of ten off, so any etching, onset or end of growth there is unsure."}]}, {"quantity": "the lowest temperature at which the precursor by itself goes on depositing if its carbon can also become graphite with no barrier, in K", "methods_and_checks": ["Our own mean-field simulations of thermal ALD on one face of the film, every 25 °C from 50 to 650 °C, with rate constants from plane-wave DFT: rev-vdW-DF2's structures and vibrations, and each functional's single points. Doses are 10 Pa of the precursor for 2 s and 100 Pa of each co-reactant for 10 s. optB88-vdW is close kin to rev-vdW-DF2, and RPBE has no dispersion, which can give a molecule a false barrier to landing. The model has only the film's own surface and buries free carbon only where a quantity says so, so it can miss the decomposition that ends a real window. It assumes that by-products never return, so that an uphill cycle can run, that a dose of Si or B limits itself, and that just one layer of a compound film can react in a cycle, and mixes freely. It also assumes that H and a co-reactant's own species don't crowd the precursor's, though in DFT's layers they do. Many windows rest on that, so a note gives rev-vdW-DF2's value with shared crowding where it differs. Each cycle has its own list of steps, whose choice can change a carbon-bearing precursor's growth hundreds of times, and decide whether there is any. A full layer can jam, since a step's products need their whole size in it, which can give a false lack of growth. Growth can be very sensitive to those sizes: making one residue 7% smaller cut one cycle's a hundredfold, and giving fragments that differ only in H their own sizes, in place of one, moved some onsets by over 200 K, in several functionals alike. Growth counts as the film's where it's near its composition, the precursor doesn't go on depositing with its residues, and no one foreign solid stays favoured, with over one atom a nm² of its foreign elements on the face, through all the doses (in unlimited growth, the precursor's) of the last cycle, or of most of the last ones where they swing. One usually is after some dose, so a real film may be impure. Growth doesn't count as self-limited where a longer dose of the precursor, or of a co-reactant with Al or Zn, was found to raise the deposit steeply, to several layers. All four functionals put every checked deposition from a halide, a carbonyl or RuO4 too far uphill, by about half of its enthalpy's mean size, so a lack of growth, or etching, may be false even where they agree. This model missed our pass mark against published processes (70% of each outcome right, and temperatures within 50 K, better than guessing their median and 75% in order). So did an earlier version, whose cases guided its changes. It ran at its own doses, on flat faces, and is fitted to no case, but wasn't built blind to any. Growth counted, self-limited or not, at any temperature that the paper tried, unless one foreign solid stayed favoured. The figures are rev-vdW-DF2's. Its new cases are too few for a pass. Of 6 processes that grew the metal, it grew it in 3, but all of those are just old cases with one more dose. In 6 that grew an oxide or a nitride, it grew no metal, but nothing else either. For 7 precursors, its temperatures of decomposition were a mean 219 K from the published ones (42% of the absolute temperature; +162 K with its sign), or 120 K (23%; +40 K) if their carbon can become graphite, against 85 K for guessing their median. Many of the published ones are only upper bounds, and one is disputed. On the old cases, which are no test of the changes, it grew the metal in 19 of the 24 that did (RPBE in 4, and rev-vdW-DF2 in 2 if every adsorbate crowds every other), and wrongly in 3 of the 11 that didn't. It was off by 78 K (16%; +58 K) in 18 lowest reported temperatures of growth, against 47 K for guessing, and by 267 K (50%; +255 K) in 8 of decomposition, or 126 K (24%; +37 K) with graphite, against 86 K. Temperatures outside 50 to 650 °C count as those ends, and without graphite 9 of the 15 precursors didn't decompose below 650 °C. Most of the processes that grew the metal burn the ligands of Ru, Rh or Ir, and none confirms the model's growth from a chloride, or of a silicide or an aluminide. The model also missed our pass mark on published processes for Co, Cu, Ni, Pt, W and four nitrides, with no silicide or aluminide among them. They were listed beforehand, but the model was then changed after runs on closely related cycles, and a few weren't calculated. In rev-vdW-DF2 it grew the metal in 13 of 15 that did (7 if every adsorbate crowds every other, and 4 in RPBE), though two of those were only a Cu precursor's own decomposition. The count stayed at 13 until more of nitrogen's steps were added, which made it 14, but that came after these results had been seen, so the gain is no test. It grew the metal in just 2 of 12 more that had been set aside as poorer tests. It grew a conducting nitride in 2 of 10 that did, and only from 450 °C. Of 28 that gave an oxide, another nitride or nothing, it wrongly grew the conductor in 11 (4 with that crowding), and nothing in 14. With O₂ or O₃ as the only co-reactant, all 12 processes of Co, Cu, Ni and W really gave oxides, but it gave the metal in 7. It was off by a mean 122 K (23% of the absolute temperature; +89 K with its sign) in 11 lowest reported temperatures of growth, most of all on the nitrides, against 79 K for guessing their median. In 11 temperatures of decomposition, many only bounds and none on Cu or Ni, it was off by 264 K (51%; +264 K), or 135 K (26%; +84 K) with graphite, against 66 K. Those figures count as 650 °C the 2 that didn't grow below that, and the 7 that didn't decompose (1 with graphite)."], "members": [{"member": "Ru(C6H6)(chd)", "note": "No temperature can be given in RPBE. Any metal from the precursor by itself grows at this compound face's rates, though it would soon cover the face, so such growth may be false. The precursor's carbon has no sink in the model's main runs, so any that stays shuts the face, and limits the growth by assumption. A lack of deposition by the precursor alone, or a window's upper end, is therefore no sign that it's stable. In the other limit, if its carbon can also become graphite with no barrier, which may be too easy, the precursor alone first goes on depositing at 425 °C in rev-vdW-DF2. Only bare C atoms and chains become graphite, so any other fragments can jam the face, and delay that by over 100 K.", "r²SCAN+rVV10": 723.0, "optB88-vdW": 723.0}, {"member": "Ru(CO)5", "note": "Any metal from the precursor by itself grows at this compound face's rates, though it would soon cover the face, so such growth may be false. The precursor's carbon has no sink in the model's main runs, so any that stays shuts the face, and limits the growth by assumption. A lack of deposition by the precursor alone, or a window's upper end, is therefore no sign that it's stable. In the other limit, if its carbon can also become graphite with no barrier, which may be too easy, the precursor alone first goes on depositing at 100 °C in rev-vdW-DF2. Only bare C atoms and chains become graphite, so any other fragments can jam the face, and delay that by over 100 K.", "rev-vdW-DF2": 373.0, "r²SCAN+rVV10": 398.0, "optB88-vdW": 373.0, "RPBE": 348.0}, {"member": "Ru(EtCp)2", "note": "No temperature can be given in RPBE. Any metal from the precursor by itself grows at this compound face's rates, though it would soon cover the face, so such growth may be false. The precursor's carbon has no sink in the model's main runs, so any that stays shuts the face, and limits the growth by assumption. A lack of deposition by the precursor alone, or a window's upper end, is therefore no sign that it's stable. In the other limit, if its carbon can also become graphite with no barrier, which may be too easy, the precursor alone first goes on depositing at 400 °C in rev-vdW-DF2. Only bare C atoms and chains become graphite, so any other fragments can jam the face, and delay that by over 100 K.", "rev-vdW-DF2": 673.0, "optB88-vdW": 648.0}, {"member": "Ru(Me-amd)2(CO)2", "note": "No temperature can be given in RPBE. Any metal from the precursor by itself grows at this compound face's rates, though it would soon cover the face, so such growth may be false. At 350 to 375 °C in rev-vdW-DF2; 350 to 425 °C in r²SCAN+rVV10; 375 to 400 °C in optB88-vdW the deposit rises in step with the precursor's dose, though the precursor alone deposits almost nothing. That run has only the shared steps, and may crowd the precursor's own O, N or Si differently, so either result may be false. The precursor's carbon has no sink in the model's main runs, so any that stays shuts the face, and limits the growth by assumption. A lack of deposition by the precursor alone, or a window's upper end, is therefore no sign that it's stable. In the other limit, if its carbon can also become graphite with no barrier, which may be too easy, the precursor alone first goes on depositing at 425 °C in rev-vdW-DF2. Only bare C atoms and chains become graphite, so any other fragments can jam the face, and delay that by over 100 K.", "r²SCAN+rVV10": 748.0}, {"member": "Ru(acac)2(CO)2", "note": "No temperature can be given in rev-vdW-DF2, r²SCAN+rVV10, optB88-vdW and RPBE. The precursor's carbon has no sink in the model's main runs, so any that stays shuts the face, and limits the growth by assumption. A lack of deposition by the precursor alone, or a window's upper end, is therefore no sign that it's stable. In the other limit, if its carbon can also become graphite with no barrier, which may be too easy, the precursor alone still stops up to 650 °C in rev-vdW-DF2. Other residues, or fragments that don't reach bare C, can still shut the face, so that is no sign of stability either. Near or below the simulated amounts of O*, DFT's layers rebuild the face or react, so their saturation is unsure, and a real face may go on reacting."}, {"member": "Ru(acac)3", "note": "No temperature can be given in rev-vdW-DF2, r²SCAN+rVV10, optB88-vdW and RPBE. The precursor's carbon has no sink in the model's main runs, so any that stays shuts the face, and limits the growth by assumption. A lack of deposition by the precursor alone, or a window's upper end, is therefore no sign that it's stable. In the other limit, if its carbon can also become graphite with no barrier, which may be too easy, the precursor alone still stops up to 650 °C in rev-vdW-DF2. Other residues, or fragments that don't reach bare C, can still shut the face, so that is no sign of stability either. Near or below the simulated amounts of O*, DFT's layers rebuild the face or react, so their saturation is unsure, and a real face may go on reacting."}, {"member": "Ru(chd)(CO)3", "note": "No temperature can be given in RPBE. Any metal from the precursor by itself grows at this compound face's rates, though it would soon cover the face, so such growth may be false. The precursor's carbon has no sink in the model's main runs, so any that stays shuts the face, and limits the growth by assumption. A lack of deposition by the precursor alone, or a window's upper end, is therefore no sign that it's stable. In the other limit, if its carbon can also become graphite with no barrier, which may be too easy, the precursor alone first goes on depositing at 400 °C in rev-vdW-DF2. Only bare C atoms and chains become graphite, so any other fragments can jam the face, and delay that by over 100 K.", "rev-vdW-DF2": 673.0, "optB88-vdW": 623.0}, {"member": "Ru(dmbd)(CO)3", "note": "No temperature can be given in RPBE. Any metal from the precursor by itself grows at this compound face's rates, though it would soon cover the face, so such growth may be false. The precursor's carbon has no sink in the model's main runs, so any that stays shuts the face, and limits the growth by assumption. A lack of deposition by the precursor alone, or a window's upper end, is therefore no sign that it's stable. In the other limit, if its carbon can also become graphite with no barrier, which may be too easy, the precursor alone first goes on depositing at 375 °C in rev-vdW-DF2. Only bare C atoms and chains become graphite, so any other fragments can jam the face, and delay that by over 100 K.", "rev-vdW-DF2": 648.0, "r²SCAN+rVV10": 648.0, "optB88-vdW": 648.0}, {"member": "Ru(tmm)(CO)3", "note": "No temperature can be given in RPBE. The precursor's carbon has no sink in the model's main runs, so any that stays shuts the face, and limits the growth by assumption. A lack of deposition by the precursor alone, or a window's upper end, is therefore no sign that it's stable. Only bare C atoms and chains become graphite, so any other fragments can jam the face, and delay that by over 100 K."}, {"member": "Ru3(CO)12", "note": "Any metal from the precursor by itself grows at this compound face's rates, though it would soon cover the face, so such growth may be false. The precursor's carbon has no sink in the model's main runs, so any that stays shuts the face, and limits the growth by assumption. A lack of deposition by the precursor alone, or a window's upper end, is therefore no sign that it's stable. In the other limit, if its carbon can also become graphite with no barrier, which may be too easy, the precursor alone first goes on depositing at 100 °C in rev-vdW-DF2. Only bare C atoms and chains become graphite, so any other fragments can jam the face, and delay that by over 100 K.", "rev-vdW-DF2": 373.0, "r²SCAN+rVV10": 398.0, "optB88-vdW": 373.0, "RPBE": 348.0}, {"member": "RuCp2", "note": "No temperature can be given in RPBE. Any metal from the precursor by itself grows at this compound face's rates, though it would soon cover the face, so such growth may be false. The precursor's carbon has no sink in the model's main runs, so any that stays shuts the face, and limits the growth by assumption. A lack of deposition by the precursor alone, or a window's upper end, is therefore no sign that it's stable. In the other limit, if its carbon can also become graphite with no barrier, which may be too easy, the precursor alone first goes on depositing at 350 °C in rev-vdW-DF2. Only bare C atoms and chains become graphite, so any other fragments can jam the face, and delay that by over 100 K.", "rev-vdW-DF2": 623.0, "r²SCAN+rVV10": 648.0, "optB88-vdW": 623.0}, {"member": "[RuCl2(CO)3]2", "note": "Any metal from the precursor by itself grows at this compound face's rates, though it would soon cover the face, so such growth may be false. The precursor's carbon has no sink in the model's main runs, so any that stays shuts the face, and limits the growth by assumption. A lack of deposition by the precursor alone, or a window's upper end, is therefore no sign that it's stable. In the other limit, if its carbon can also become graphite with no barrier, which may be too easy, the precursor alone first goes on depositing at 300 °C in rev-vdW-DF2. Only bare C atoms and chains become graphite, so any other fragments can jam the face, and delay that by over 100 K. RuCl3 (which is assumed to be as volatile as RuI3) leaves as fast as its vapour pressure in the model allows at 400 to 525 °C in rev-vdW-DF2; 350 to 550 °C in r²SCAN+rVV10; 425 to 550 °C in optB88-vdW. That rate is an upper bound, and the pressure can be several powers of ten off, so any etching, onset or end of growth there is unsure.", "rev-vdW-DF2": 573.0, "r²SCAN+rVV10": 573.0, "optB88-vdW": 573.0, "RPBE": 523.0}]}, {"quantity": "the width of the film's window of self-limited growth up to 400 °C, in K (25 for each temperature in it)", "methods_and_checks": ["Our own mean-field simulations of thermal ALD on one face of the film, every 25 °C from 50 to 650 °C, with rate constants from plane-wave DFT: rev-vdW-DF2's structures and vibrations, and each functional's single points. Doses are 10 Pa of the precursor for 2 s and 100 Pa of each co-reactant for 10 s. optB88-vdW is close kin to rev-vdW-DF2, and RPBE has no dispersion, which can give a molecule a false barrier to landing. The model has only the film's own surface and buries free carbon only where a quantity says so, so it can miss the decomposition that ends a real window. It assumes that by-products never return, so that an uphill cycle can run, that a dose of Si or B limits itself, and that just one layer of a compound film can react in a cycle, and mixes freely. It also assumes that H and a co-reactant's own species don't crowd the precursor's, though in DFT's layers they do. Many windows rest on that, so a note gives rev-vdW-DF2's value with shared crowding where it differs. Each cycle has its own list of steps, whose choice can change a carbon-bearing precursor's growth hundreds of times, and decide whether there is any. A full layer can jam, since a step's products need their whole size in it, which can give a false lack of growth. Growth can be very sensitive to those sizes: making one residue 7% smaller cut one cycle's a hundredfold, and giving fragments that differ only in H their own sizes, in place of one, moved some onsets by over 200 K, in several functionals alike. Growth counts as the film's where it's near its composition, the precursor doesn't go on depositing with its residues, and no one foreign solid stays favoured, with over one atom a nm² of its foreign elements on the face, through all the doses (in unlimited growth, the precursor's) of the last cycle, or of most of the last ones where they swing. One usually is after some dose, so a real film may be impure. Growth doesn't count as self-limited where a longer dose of the precursor, or of a co-reactant with Al or Zn, was found to raise the deposit steeply, to several layers. All four functionals put every checked deposition from a halide, a carbonyl or RuO4 too far uphill, by about half of its enthalpy's mean size, so a lack of growth, or etching, may be false even where they agree. This model missed our pass mark against published processes (70% of each outcome right, and temperatures within 50 K, better than guessing their median and 75% in order). So did an earlier version, whose cases guided its changes. It ran at its own doses, on flat faces, and is fitted to no case, but wasn't built blind to any. Growth counted, self-limited or not, at any temperature that the paper tried, unless one foreign solid stayed favoured. The figures are rev-vdW-DF2's. Its new cases are too few for a pass. Of 6 processes that grew the metal, it grew it in 3, but all of those are just old cases with one more dose. In 6 that grew an oxide or a nitride, it grew no metal, but nothing else either. For 7 precursors, its temperatures of decomposition were a mean 219 K from the published ones (42% of the absolute temperature; +162 K with its sign), or 120 K (23%; +40 K) if their carbon can become graphite, against 85 K for guessing their median. Many of the published ones are only upper bounds, and one is disputed. On the old cases, which are no test of the changes, it grew the metal in 19 of the 24 that did (RPBE in 4, and rev-vdW-DF2 in 2 if every adsorbate crowds every other), and wrongly in 3 of the 11 that didn't. It was off by 78 K (16%; +58 K) in 18 lowest reported temperatures of growth, against 47 K for guessing, and by 267 K (50%; +255 K) in 8 of decomposition, or 126 K (24%; +37 K) with graphite, against 86 K. Temperatures outside 50 to 650 °C count as those ends, and without graphite 9 of the 15 precursors didn't decompose below 650 °C. Most of the processes that grew the metal burn the ligands of Ru, Rh or Ir, and none confirms the model's growth from a chloride, or of a silicide or an aluminide. The model also missed our pass mark on published processes for Co, Cu, Ni, Pt, W and four nitrides, with no silicide or aluminide among them. They were listed beforehand, but the model was then changed after runs on closely related cycles, and a few weren't calculated. In rev-vdW-DF2 it grew the metal in 13 of 15 that did (7 if every adsorbate crowds every other, and 4 in RPBE), though two of those were only a Cu precursor's own decomposition. The count stayed at 13 until more of nitrogen's steps were added, which made it 14, but that came after these results had been seen, so the gain is no test. It grew the metal in just 2 of 12 more that had been set aside as poorer tests. It grew a conducting nitride in 2 of 10 that did, and only from 450 °C. Of 28 that gave an oxide, another nitride or nothing, it wrongly grew the conductor in 11 (4 with that crowding), and nothing in 14. With O₂ or O₃ as the only co-reactant, all 12 processes of Co, Cu, Ni and W really gave oxides, but it gave the metal in 7. It was off by a mean 122 K (23% of the absolute temperature; +89 K with its sign) in 11 lowest reported temperatures of growth, most of all on the nitrides, against 79 K for guessing their median. In 11 temperatures of decomposition, many only bounds and none on Cu or Ni, it was off by 264 K (51%; +264 K), or 135 K (26%; +84 K) with graphite, against 66 K. Those figures count as 650 °C the 2 that didn't grow below that, and the 7 that didn't decompose (1 with graphite)."], "members": [{"member": "Ru(C6H6)(chd)", "note": "Any metal from the precursor by itself grows at this compound face's rates, though it would soon cover the face, so such growth may be false. The precursor's carbon has no sink in the model's main runs, so any that stays shuts the face, and limits the growth by assumption. A lack of deposition by the precursor alone, or a window's upper end, is therefore no sign that it's stable. In the other limit, if its carbon can also become graphite with no barrier, which may be too easy, the precursor alone first goes on depositing at 425 °C in rev-vdW-DF2. Only bare C atoms and chains become graphite, so any other fragments can jam the face, and delay that by over 100 K. Growth counts as self-limited at 600 to 650 °C in r²SCAN+rVV10, though it's unlimited at a lower temperature. Only thresholds tell the two apart, so it may still rise in step with the dose.", "rev-vdW-DF2": 0.0, "r²SCAN+rVV10": 0.0, "optB88-vdW": 0.0, "RPBE": 0.0}, {"member": "Ru(CO)5", "note": "Any metal from the precursor by itself grows at this compound face's rates, though it would soon cover the face, so such growth may be false. The precursor's carbon has no sink in the model's main runs, so any that stays shuts the face, and limits the growth by assumption. A lack of deposition by the precursor alone, or a window's upper end, is therefore no sign that it's stable. In the other limit, if its carbon can also become graphite with no barrier, which may be too easy, the precursor alone first goes on depositing at 100 °C in rev-vdW-DF2. Only bare C atoms and chains become graphite, so any other fragments can jam the face, and delay that by over 100 K.", "rev-vdW-DF2": 0.0, "r²SCAN+rVV10": 0.0, "optB88-vdW": 0.0, "RPBE": 0.0}, {"member": "Ru(EtCp)2", "note": "Any metal from the precursor by itself grows at this compound face's rates, though it would soon cover the face, so such growth may be false. The precursor's carbon has no sink in the model's main runs, so any that stays shuts the face, and limits the growth by assumption. A lack of deposition by the precursor alone, or a window's upper end, is therefore no sign that it's stable. In the other limit, if its carbon can also become graphite with no barrier, which may be too easy, the precursor alone first goes on depositing at 400 °C in rev-vdW-DF2. Only bare C atoms and chains become graphite, so any other fragments can jam the face, and delay that by over 100 K.", "rev-vdW-DF2": 0.0, "r²SCAN+rVV10": 0.0, "optB88-vdW": 0.0, "RPBE": 0.0}, {"member": "Ru(Me-amd)2(CO)2", "note": "Any metal from the precursor by itself grows at this compound face's rates, though it would soon cover the face, so such growth may be false. At 350 to 375 °C in rev-vdW-DF2; 350 to 425 °C in r²SCAN+rVV10; 375 to 400 °C in optB88-vdW the deposit rises in step with the precursor's dose, though the precursor alone deposits almost nothing. That run has only the shared steps, and may crowd the precursor's own O, N or Si differently, so either result may be false. The precursor's carbon has no sink in the model's main runs, so any that stays shuts the face, and limits the growth by assumption. A lack of deposition by the precursor alone, or a window's upper end, is therefore no sign that it's stable. In the other limit, if its carbon can also become graphite with no barrier, which may be too easy, the precursor alone first goes on depositing at 425 °C in rev-vdW-DF2. Only bare C atoms and chains become graphite, so any other fragments can jam the face, and delay that by over 100 K.", "rev-vdW-DF2": 0.0, "r²SCAN+rVV10": 0.0, "optB88-vdW": 0.0, "RPBE": 0.0}, {"member": "Ru(acac)2(CO)2", "note": "The precursor's carbon has no sink in the model's main runs, so any that stays shuts the face, and limits the growth by assumption. A lack of deposition by the precursor alone, or a window's upper end, is therefore no sign that it's stable. In the other limit, if its carbon can also become graphite with no barrier, which may be too easy, the precursor alone still stops up to 650 °C in rev-vdW-DF2. Other residues, or fragments that don't reach bare C, can still shut the face, so that is no sign of stability either. Near or below the simulated amounts of O*, DFT's layers rebuild the face or react, so their saturation is unsure, and a real face may go on reacting.", "rev-vdW-DF2": 0.0, "r²SCAN+rVV10": 0.0, "optB88-vdW": 0.0, "RPBE": 0.0}, {"member": "Ru(acac)3", "note": "The precursor's carbon has no sink in the model's main runs, so any that stays shuts the face, and limits the growth by assumption. A lack of deposition by the precursor alone, or a window's upper end, is therefore no sign that it's stable. In the other limit, if its carbon can also become graphite with no barrier, which may be too easy, the precursor alone still stops up to 650 °C in rev-vdW-DF2. Other residues, or fragments that don't reach bare C, can still shut the face, so that is no sign of stability either. Near or below the simulated amounts of O*, DFT's layers rebuild the face or react, so their saturation is unsure, and a real face may go on reacting.", "rev-vdW-DF2": 0.0, "r²SCAN+rVV10": 0.0, "optB88-vdW": 0.0, "RPBE": 0.0}, {"member": "Ru(chd)(CO)3", "note": "Any metal from the precursor by itself grows at this compound face's rates, though it would soon cover the face, so such growth may be false. The precursor's carbon has no sink in the model's main runs, so any that stays shuts the face, and limits the growth by assumption. A lack of deposition by the precursor alone, or a window's upper end, is therefore no sign that it's stable. In the other limit, if its carbon can also become graphite with no barrier, which may be too easy, the precursor alone first goes on depositing at 400 °C in rev-vdW-DF2. Only bare C atoms and chains become graphite, so any other fragments can jam the face, and delay that by over 100 K.", "rev-vdW-DF2": 0.0, "r²SCAN+rVV10": 0.0, "optB88-vdW": 0.0, "RPBE": 0.0}, {"member": "Ru(dmbd)(CO)3", "note": "Any metal from the precursor by itself grows at this compound face's rates, though it would soon cover the face, so such growth may be false. The precursor's carbon has no sink in the model's main runs, so any that stays shuts the face, and limits the growth by assumption. A lack of deposition by the precursor alone, or a window's upper end, is therefore no sign that it's stable. In the other limit, if its carbon can also become graphite with no barrier, which may be too easy, the precursor alone first goes on depositing at 375 °C in rev-vdW-DF2. Only bare C atoms and chains become graphite, so any other fragments can jam the face, and delay that by over 100 K.", "rev-vdW-DF2": 0.0, "r²SCAN+rVV10": 0.0, "optB88-vdW": 0.0, "RPBE": 0.0}, {"member": "Ru(tmm)(CO)3", "note": "The precursor's carbon has no sink in the model's main runs, so any that stays shuts the face, and limits the growth by assumption. A lack of deposition by the precursor alone, or a window's upper end, is therefore no sign that it's stable. Only bare C atoms and chains become graphite, so any other fragments can jam the face, and delay that by over 100 K.", "rev-vdW-DF2": 0.0, "r²SCAN+rVV10": 0.0, "optB88-vdW": 0.0, "RPBE": 0.0}, {"member": "Ru3(CO)12", "note": "Any metal from the precursor by itself grows at this compound face's rates, though it would soon cover the face, so such growth may be false. The precursor's carbon has no sink in the model's main runs, so any that stays shuts the face, and limits the growth by assumption. A lack of deposition by the precursor alone, or a window's upper end, is therefore no sign that it's stable. In the other limit, if its carbon can also become graphite with no barrier, which may be too easy, the precursor alone first goes on depositing at 100 °C in rev-vdW-DF2. Only bare C atoms and chains become graphite, so any other fragments can jam the face, and delay that by over 100 K.", "rev-vdW-DF2": 0.0, "r²SCAN+rVV10": 0.0, "optB88-vdW": 0.0, "RPBE": 0.0}, {"member": "RuCl4", "note": "At 200 °C in RPBE the deposit's ratio of Si to Ru is over an eighth off 1, so some or all of it is another silicide or the metal, though it counts as RuSi. Any metal from the precursor by itself grows at this compound face's rates, though it would soon cover the face, so such growth may be false. RuCl3 (which is assumed to be as volatile as RuI3) leaves as fast as its vapour pressure in the model allows at 400 to 600 °C in rev-vdW-DF2; 375 to 600 °C in r²SCAN+rVV10; 425 to 650 °C in optB88-vdW. That rate is an upper bound, and the pressure can be several powers of ten off, so any etching, onset or end of growth there is unsure. Each functional takes free RuCl4 at its own lowest spin, with 0 unpaired electrons in rev-vdW-DF2, but 4 in r²SCAN+rVV10. On the face they all began from rev-vdW-DF2's spin, so one that favours another may bind it too weakly, by up to several tenths of an eV. In rev-vdW-DF2 at 250 to 400 °C a dose converts or removes nearly all of the main solid in the one layer within reach, so with a deeper reach it might go on.", "rev-vdW-DF2": 0.0, "r²SCAN+rVV10": 0.0, "optB88-vdW": 0.0}, {"member": "RuCp2", "note": "Any metal from the precursor by itself grows at this compound face's rates, though it would soon cover the face, so such growth may be false. The precursor's carbon has no sink in the model's main runs, so any that stays shuts the face, and limits the growth by assumption. A lack of deposition by the precursor alone, or a window's upper end, is therefore no sign that it's stable. In the other limit, if its carbon can also become graphite with no barrier, which may be too easy, the precursor alone first goes on depositing at 350 °C in rev-vdW-DF2. Only bare C atoms and chains become graphite, so any other fragments can jam the face, and delay that by over 100 K.", "rev-vdW-DF2": 0.0, "r²SCAN+rVV10": 0.0, "optB88-vdW": 0.0, "RPBE": 0.0}, {"member": "RuF5", "note": "At 225 °C in RPBE the deposit's ratio of Si to Ru is over an eighth off 1, so some or all of it is another silicide or the metal, though it counts as RuSi. RuF4 (which is assumed to be as volatile as RhF4) leaves as fast as its vapour pressure in the model allows at 100 °C in rev-vdW-DF2; 175 to 200 °C in r²SCAN+rVV10; 150 to 225 °C in optB88-vdW. That rate is an upper bound, and the pressure can be several powers of ten off, so any etching, onset or end of growth there is unsure. In rev-vdW-DF2 at 150 to 400 °C a dose converts or removes nearly all of the main solid in the one layer within reach, so with a deeper reach it might go on. Near or below the simulated amounts of F*, DFT's layers rebuild the face or react, so their saturation is unsure, and a real face may go on reacting.", "rev-vdW-DF2": 0.0, "r²SCAN+rVV10": 0.0, "optB88-vdW": 0.0}, {"member": "RuH2(PF3)4", "note": "Any metal from the precursor by itself grows at this compound face's rates, though it would soon cover the face, so such growth may be false. Growth counts as self-limited at 300 to 575 °C in rev-vdW-DF2; 275 to 475 °C in optB88-vdW, though it's unlimited at a lower temperature. Only thresholds tell the two apart, so it may still rise in step with the dose.", "rev-vdW-DF2": 0.0, "r²SCAN+rVV10": 0.0, "optB88-vdW": 0.0, "RPBE": 0.0}, {"member": "[RuCl2(CO)3]2", "note": "Any metal from the precursor by itself grows at this compound face's rates, though it would soon cover the face, so such growth may be false. The precursor's carbon has no sink in the model's main runs, so any that stays shuts the face, and limits the growth by assumption. A lack of deposition by the precursor alone, or a window's upper end, is therefore no sign that it's stable. In the other limit, if its carbon can also become graphite with no barrier, which may be too easy, the precursor alone first goes on depositing at 300 °C in rev-vdW-DF2. Only bare C atoms and chains become graphite, so any other fragments can jam the face, and delay that by over 100 K. RuCl3 (which is assumed to be as volatile as RuI3) leaves as fast as its vapour pressure in the model allows at 400 to 525 °C in rev-vdW-DF2; 350 to 550 °C in r²SCAN+rVV10; 425 to 550 °C in optB88-vdW. That rate is an upper bound, and the pressure can be several powers of ten off, so any etching, onset or end of growth there is unsure. In rev-vdW-DF2 at 225 to 400 °C a dose converts or removes nearly all of the main solid in the one layer within reach, so with a deeper reach it might go on.", "rev-vdW-DF2": 0.0, "r²SCAN+rVV10": 0.0, "optB88-vdW": 0.0, "RPBE": 0.0}]}]}